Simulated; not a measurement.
{"title": "B dissolved in Ni₃Si, between its sites and at its vacancies", "series": ["B in silicides, at vacancies", "B in silicides, between the sites", "Light impurities in Ni₃Si, at Ni vacancies", "Light impurities in Ni₃Si, at Si vacancies", "Light impurities in Ni₃Si, between the sites"], "method": "Plane-wave PAW DFT in VASP 6.6.1, in a neutral periodic cell of the ideal crystal, of fixed size, with no spin–orbit coupling. The supercells have no spin, though PBEsol tested the guest's main structures for a moment. The learned potentials PET-MAD-S 1.6 and PET-OMat-S 1.0 proposed structures and shaped the optimiser's steps, and give none of the values. r²SCAN relaxed them with quicker settings: a coarse 2×2×2 k-mesh, a smearing of 0.2 eV, a cutoff of 400 eV, and softer PAW datasets, some with fewer semicore shells. Those also gave the guest's force constants, by central differences with the host held still. Its final energies are single points at 500 eV, with the recommended or harder datasets, on a 6×6×6 mesh in the coarse mesh's density (Harris's energy), extrapolated from a smearing of 0.1 eV to none. For those each structure was given any symmetry that it had within 0.1 Å, and stretched to those datasets' lattice, which was relaxed at 800 eV. r²SCAN+rVV10, PBEsol and RPBE gave single points at those structures on the coarse mesh, stretched to each one's own lattice (for r²SCAN+rVV10 only to first order, by the pressure), and take r²SCAN's correction for the mesh and its force constants. Each relaxed its own gases and elements.", "search": "Each potential relaxed the guest from starts all over the crystal and within 2.8 Å of each vacancy, and shook the lowest forms. Forms with a neighbour of another element in the vacancy, and the guest at that neighbour's site, were also sought. r²SCAN screened the unlike low ones by single points, and relaxed the likeliest. A lower form can be missed, and the guest meets no other defect or guest. Twenty random cases were searched again, harder and from another seed but with the same potentials. They gave no lower interstitial, and one trap that was 0.04 eV lower. ", "definitions": "A solution energy is that of putting one guest atom in the crystal, in the lowest form found, and is positive where that costs energy. It's static unless it has the zero-point energies, of the guest and the gas alone. At a vacancy the guest may take the empty site or lie beside it, and the removed atom joins its own pure element (face-centred cubic Ni; diamond-cubic Si), so those energies are lower in a crystal that is poor in that element, and the sites are not for one equilibrium. A binding energy is that gained when an interstitial guest meets a vacancy that is already there. A solubility is the guests per host atom in equilibrium with 1 bar of each named gas, for an ideal gas and guests that don't meet. Above about −2 it only says how far the guest's activity must fall for the solution to be dilute, and any compound that the guest forms with the host would cap it. Values at a temperature count the guest's own harmonic vibrations and its equivalent places, but not the host's vibrations, expansion, melting or changes of phase, which can be worth a decade or two. A relaxation volume is the defect's swelling of the crystal at a fixed shape: the rise in the cell's pressure times its volume, over the bulk modulus for an even scaling of the perfect crystal. A free crystal's can differ much where the crystal is anisotropic or its atoms shift under pressure, and a small one even in sign. The strain energy is roughly what the even swelling would release, and hasn't been taken off.", "known_errors": "We found no sound measurement for this sort of guest and host, so these values are unchecked. In tests, a still finer mesh moved solution and binding energies by up to 0.07 eV (6%) in eight cases, harder datasets at 600 eV by up to 0.04 eV (1%) in six, and a self-consistent density moved five solution energies by up to 0.03 eV (1%). Seventeen metals' vacancies were within 3% of a second program's. The fine mesh's own correction can be 0.6 eV (20 to 60%), so the other methods, which borrow it, aren't wholly independent. The cell's size wasn't tested. Relaxation volumes come from the coarse mesh, and were up to 12% off for five interstitials, and probably about 20% for copper's vacancy, though one doubtful test gave 50%.", "host": {"name": "Ni₃Si", "structure": "Cu₃Au type", "space_group": "Pm-3m (221)", "r²SCAN lattice constants, Å": [3.466, 3.466, 3.466], "r²SCAN bulk modulus, under a uniform stretch with no relaxation, GPa": 239, "supercell": "108 sites, about 10 Å or more from their images", "formation energy, eV per atom": {"r²SCAN": -0.44, "r²SCAN+rVV10": -0.46, "PBEsol": -0.53, "RPBE": -0.43}, "r²SCAN mean Bader charges, e": {"Ni": -0.16, "Si": 0.47}}, "forms": {"as an interstitial": {"solution energy, eV": {"from α-rhombohedral B": {"static": {"r²SCAN": 0.93, "r²SCAN+rVV10": 0.97, "PBEsol": 0.8, "RPBE": 0.77}}, "from B₂H₆, leaving H₂": {"static": {"r²SCAN": 1.06, "r²SCAN+rVV10": 1.01, "PBEsol": 0.85, "RPBE": 0.91}, "with zero-point energies": {"r²SCAN": 0.76, "r²SCAN+rVV10": 0.71, "PBEsol": 0.56, "RPBE": 0.62}}}, "agreement": "r²SCAN, r²SCAN+rVV10, PBEsol and RPBE put the static solution energy from α-rhombohedral B from 0.77 to 0.97 eV, a spread of 22% of r²SCAN's value.", "log₁₀ of the solubility in this form": {"under B₂H₆ and H₂": {"100 °C": {"r²SCAN": -7.6, "r²SCAN+rVV10": -7.0, "PBEsol": -4.9, "RPBE": -5.8}, "400 °C": {"r²SCAN": -2.3, "r²SCAN+rVV10": -1.9, "PBEsol": -0.9, "RPBE": -1.3}, "800 °C": {"r²SCAN": 0.2, "r²SCAN+rVV10": 0.5, "PBEsol": 1.1, "RPBE": 0.9}}}, "r²SCAN's lowest form": {"form": "The guest lies 1.73 Å from the nearest site, which is one of Ni.", "guest's nearest atoms' distances, Å": {"Ni": [1.84, 1.84, 1.84, 1.84, 1.84, 1.84]}, "guest's Bader charge, e": 0.01, "guest's Bader volume, Å³": 5.4, "quanta of the guest's vibrations, meV": [96, 96, 96], "relaxation volume, Å³": 9.8, "strain energy of the fixed cell, eV": 0.06, "atoms around the guest (x y z from it, Å)": "Ni 0.00 0.00 -1.84; Ni 0.00 -1.84 0.00; Ni -1.84 0.00 0.00; Ni 1.84 0.00 0.00; Ni 0.00 1.84 0.00; Ni 0.00 0.00 1.84; Si -1.78 -1.78 -1.78; Si 1.78 -1.78 -1.78; Si -1.78 1.78 -1.78; Si 1.78 1.78 -1.78; Si -1.78 -1.78 1.78; Si 1.78 -1.78 1.78; Si -1.78 1.78 1.78; Si 1.78 1.78 1.78"}}, "at the Ni vacancy": {"lone vacancy's formation energy, eV": {"r²SCAN+rVV10": 1.67, "PBEsol": 1.72, "RPBE": 1.45}, "solution energy, with the making of the vacancy, eV": {"from α-rhombohedral B": {"static": {"r²SCAN": 1.03, "r²SCAN+rVV10": 1.03, "PBEsol": 0.97, "RPBE": 1.05}}, "from B₂H₆, leaving H₂": {"static": {"r²SCAN": 1.16, "r²SCAN+rVV10": 1.07, "PBEsol": 1.03, "RPBE": 1.19}, "with zero-point energies": {"r²SCAN": 0.76, "r²SCAN+rVV10": 0.67, "PBEsol": 0.64, "RPBE": 0.81}}}, "binding energy, eV": {"static": {"r²SCAN": 1.49, "r²SCAN+rVV10": 1.61, "PBEsol": 1.54, "RPBE": 1.17}, "with zero-point energies": {"r²SCAN+rVV10": 1.71, "PBEsol": 1.64, "RPBE": 1.26}}, "log₁₀ of the vacancies per host atom that would trap half of the guests": {"100 °C": {"r²SCAN": -22.5, "r²SCAN+rVV10": -24.2, "PBEsol": -23.3, "RPBE": -18.2}, "400 °C": {"r²SCAN": -13.3, "r²SCAN+rVV10": -14.2, "PBEsol": -13.7, "RPBE": -10.9}, "800 °C": {"r²SCAN": -9.1, "r²SCAN+rVV10": -9.6, "PBEsol": -9.3, "RPBE": -7.6}}, "in r²SCAN": {"form": "The guest is on a site of Ni, 0.0 Å from its centre.", "guest's nearest atoms' distances, Å": {"Ni": [2.29, 2.29, 2.29, 2.29, 2.29, 2.29, 2.29, 2.29], "Si": [2.57, 2.57, 2.57, 2.57]}, "guest's Bader charge, e": -0.21, "guest's Bader volume, Å³": 8.3, "quanta of the guest's vibrations, meV": [31, 31, 35], "relaxation volume, Å³": -3.3, "strain energy of the fixed cell, eV": 0.01, "atoms around the guest (x y z from it, Å)": "Ni 0.00 -1.69 1.54; Ni -1.69 0.00 1.54; Ni 1.69 0.00 1.54; Ni 0.00 1.69 1.54; Ni 0.00 -1.69 -1.54; Ni -1.69 0.00 -1.54; Ni 1.69 0.00 -1.54; Ni 0.00 1.69 -1.54; Si -1.82 -1.82 0.00; Si 1.82 -1.82 0.00; Si -1.82 1.82 0.00; Si 1.82 1.82 0.00; Ni 0.00 0.00 3.39; Ni 0.00 0.00 -3.39"}}, "at the Si vacancy": {"lone vacancy's formation energy, eV": {"r²SCAN+rVV10": 3.87, "PBEsol": 4.1, "RPBE": 3.37}, "solution energy, with the making of the vacancy, eV": {"from α-rhombohedral B": {"static": {"r²SCAN": 2.44, "r²SCAN+rVV10": 2.48, "PBEsol": 2.58, "RPBE": 2.36}}, "from B₂H₆, leaving H₂": {"static": {"r²SCAN": 2.57, "r²SCAN+rVV10": 2.52, "PBEsol": 2.64, "RPBE": 2.49}, "with zero-point energies": {"r²SCAN": 2.17, "r²SCAN+rVV10": 2.11, "PBEsol": 2.24, "RPBE": 2.11}}}, "binding energy, eV": {"static": {"r²SCAN": 2.2, "r²SCAN+rVV10": 2.36, "PBEsol": 2.31, "RPBE": 1.78}, "with zero-point energies": {"r²SCAN": 2.31, "r²SCAN+rVV10": 2.47, "PBEsol": 2.42, "RPBE": 1.89}}, "log₁₀ of the vacancies per host atom that would trap half of the guests": {"100 °C": {"r²SCAN": -33.2, "r²SCAN+rVV10": -35.4, "PBEsol": -34.7, "RPBE": -27.5}, "400 °C": {"r²SCAN": -19.6, "r²SCAN+rVV10": -20.9, "PBEsol": -20.5, "RPBE": -16.5}, "800 °C": {"r²SCAN": -13.4, "r²SCAN+rVV10": -14.2, "PBEsol": -13.9, "RPBE": -11.5}}, "in r²SCAN": {"form": "The guest is on a site of Si, 0.4 Å from its centre.", "guest's nearest atoms' distances, Å": {"Ni": [2.16, 2.16, 2.16, 2.16, 2.41, 2.41, 2.41, 2.41, 2.75, 2.75, 2.75, 2.75]}, "guest's Bader charge, e": -0.13, "guest's Bader volume, Å³": 8.8, "quanta of the guest's vibrations, meV": [26, 28, 28], "relaxation volume, Å³": -3.5, "strain energy of the fixed cell, eV": 0.01, "atoms around the guest (x y z from it, Å)": "Ni 1.70 -1.32 0.00; Ni -1.70 -1.32 0.00; Ni 0.00 -1.32 1.70; Ni 0.00 -1.32 -1.70; Ni 1.68 0.41 1.68; Ni -1.68 0.41 1.68; Ni 1.68 0.41 -1.68; Ni -1.68 0.41 -1.68; Ni 1.72 2.15 0.00; Ni -1.72 2.15 0.00; Ni 0.00 2.15 1.72; Ni 0.00 2.15 -1.72; Si 0.00 -3.09 0.00; Si 3.45 0.41 0.00; Si -3.45 0.41 0.00; Si 0.00 0.41 3.45; Si 0.00 0.41 -3.45"}}}, "run_times": ["a perfect crystal, relaxed in r²SCAN in VASP, 5 runs (1 to 12 atoms): 64 to 417 s each on 32 vCPUs (AMD EPYC, Intel Xeon).", "a perfect crystal, relaxed in PBEsol in VASP, 4 runs (1 to 12 atoms): 35 to 209 s each on 32 vCPUs (AMD EPYC, Intel Xeon).", "a perfect crystal, relaxed in RPBE in VASP, 4 runs (1 to 12 atoms): 33 to 324 s each on 32 vCPUs (AMD EPYC, Intel Xeon).", "a perfect crystal, relaxed in r²SCAN+rVV10 in VASP, 4 runs (1 to 12 atoms): 77 to 400 s each on 32 vCPUs (AMD EPYC, Intel Xeon).", "a reference gas, relaxed in r²SCAN in VASP, with its vibrations, 2 runs (2 to 8 atoms): 197 to 926 s each on 16 vCPUs (AMD EPYC).", "a reference gas, relaxed in PBEsol in VASP, with its vibrations, 2 runs (2 to 8 atoms): 195 to 347 s each on 16 vCPUs (AMD EPYC).", "a reference gas, relaxed in RPBE in VASP, with its vibrations, 2 runs (2 to 8 atoms): 90 to 338 s each on 16 vCPUs (AMD EPYC).", "a reference gas, relaxed in r²SCAN+rVV10 in VASP, with its vibrations, 2 runs (2 to 8 atoms): 550 to 2,376 s each on 16 vCPUs (AMD EPYC).", "single points in r²SCAN and r²SCAN+rVV10 in VASP, with Bader charges by critic2, and r²SCAN's levels on the fine mesh, 7 runs (107 to 109 atoms): 1,628 to 3,478 s each on 32 vCPUs (AMD EPYC, Intel Xeon).", "a PBEsol single point in VASP, on the coarse mesh, 7 runs (107 to 109 atoms): 536 to 962 s each on 16 vCPUs (AMD EPYC, Intel Xeon).", "a RPBE single point in VASP, on the coarse mesh, 7 runs (107 to 109 atoms): 456 to 903 s each on 16 vCPUs (AMD EPYC, Intel Xeon).", "a search for forms and paths with the learned potential PET-MAD-S 1.6, which only proposes structures (109 atoms): 1,023 s on 8 vCPUs (AMD EPYC).", "a search for forms and paths with the learned potential PET-OMat-S 1.0, which only proposes structures (109 atoms): 465 s on 8 vCPUs (AMD EPYC).", "the choice of the next runs, with any further paths from the learned potential PET-MAD-S 1.6, 3 runs: 2 to 3 s each on 4 vCPUs (AMD EPYC).", "a r²SCAN single point in VASP, to screen a proposed structure, 19 runs (107 to 109 atoms): 698 to 2,043 s each on 16 vCPUs (AMD EPYC, Intel Xeon).", "a r²SCAN relaxation in VASP, with the guest's force constants, 4 runs (108 to 109 atoms): 1,578 to 3,480 s each on 32 vCPUs (AMD EPYC, Intel Xeon).", "a r²SCAN search for a saddle in VASP, with the guest's force constants and a descent to its ends (109 atoms): 3,512 s on 32 vCPUs (AMD EPYC).", "PBEsol single points in VASP, with and without spin, 4 runs (108 to 109 atoms): 1,392 to 2,096 s each on 16 vCPUs (AMD EPYC, Intel Xeon).", "a search for single sites' forms with the learned potential PET-MAD-S 1.6, which only proposes structures, 2 runs (107 atoms): 235 to 257 s each on 4 vCPUs (Intel Xeon).", "a search for single sites' forms with the learned potential PET-OMat-S 1.0, which only proposes structures, 2 runs (107 atoms): 133 to 168 s each on 4 vCPUs (AMD EPYC, Intel Xeon).", "a r²SCAN relaxation in VASP, 2 runs (107 atoms): 927 to 1,092 s each on 32 vCPUs (AMD EPYC).", "a search for the guest's forms at a vacancy with the learned potential PET-MAD-S 1.6, which only proposes structures, 4 runs (108 atoms): 140 to 328 s each on 8 vCPUs (AMD EPYC, Intel Xeon).", "a search for the guest's forms at a vacancy with the learned potential PET-OMat-S 1.0, which only proposes structures, 2 runs (108 atoms): 91 to 120 s each on 8 vCPUs (AMD EPYC, Intel Xeon)."]}